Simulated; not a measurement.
{"material": "C2/m Y₂Si₂O₇(110) on C2/m MgV₂O₆(001)", "family": "junctions of semiconductors and insulators", "design": {"substrate": "MgV2O6", "film": "Y2Si2O7", "fit": 1}, "method": "One abrupt interface between two stoichiometric slabs in vacuum, at 0 K, with the film strained to the substrate. Indices are on the axes of each space group's standard setting. Each crystal was relaxed beforehand in r²SCAN+rVV10 in VASP. The learned potential PET-MAD ranked its faces and endings, and with D3 chose the arrangement, and but for magnetic metals and some other magnets set the film's thinning and inner displacements and each slab's far face, which DFT holds as they are. r²SCAN+rVV10 in our DFT code (PAW, 480 eV, dipole correction) relaxed up to 6 Å on each side of the interface, and the same atoms of each slab alone, for up to three pairs of endings. The values are those of the pair with the highest work of separation less the cost of its two cuts, which is the potential's less what the bare slabs gain in DFT. Band edges are those of the unstrained bulk crystals in HSE06, plus any spin–orbit shift from r²SCAN in VASP, lined up by the atoms' potentials in each slab's middle, and followed to the interface along any field there.", "check_against_measurements": {"summary": "The valence offsets were compared with published measurements on 103 pairs, whatever face was measured, and the conduction offsets on 40, many of them derived from measured gaps. They were 0.91 and 0.93 eV off (root mean square). Half of the valence offsets were within 0.38 eV, but 19 missed by over 1 eV, and the worst by 3.9 eV. Sorted afterwards, those with a face that is said to be made neutral by a partly filled plane, or with a warning of a field, did no better than predicting no change, and those with a gap of over 6 eV were about 1.2 eV off. The work and the dipole are unchecked. About a fifth of the library was added after this comparison: most of its magnets, ordered alloys and semimetals, every crystal of over 24 atoms, and those with Pr, Nd or a noble gas.", "properties": {"valence offset": {"bar": "missed, with a mean error in a change of 0.92 eV, against a bar of 0.35 and 1.76 for predicting no change", "least_change_taken_as_resolved": "0.95 eV"}, "conduction offset": {"bar": "missed, with a mean error in a change of 0.70 eV, against a bar of 0.35 and 1.42 for predicting no change", "least_change_taken_as_resolved": "0.95 eV"}}}, "warnings": ["Nothing tests whether the two crystals would react, or whether this interface could be grown. Other faces, endings or oxygen contents can give very different values."], "caution": "Some of these results are doubtful; see the notes after them.", "substrate": {"formula": "MgV2O6", "space_group": "C2/m", "lattice_lengths_A": [9.242, 3.469, 6.634], "face": "(001)", "cells_in_the_ending": 1, "outer_planes_before_relaxing": "O, V at 0.5 Å, O at 0.9 Å, O at 2.0 Å", "hse06_gap_eV": 3.98, "r2scan_rvv10_gap_without_spin_orbit_coupling_eV": 2.85, "spin_orbit_coupling_included": false, "bare_ionisation_energy_eV": 8.02, "bare_electron_affinity_eV": 4.04}, "film": {"formula": "Y2Si2O7", "space_group": "C2/m", "lattice_lengths_A": [6.876, 8.965, 4.718], "face": "(110)", "cells_in_the_ending": 1, "outer_planes_before_relaxing": "O₂, Y at 0.4 Å, Si at 0.9 Å, O at 1.6 Å", "note": "The lattice lengths are the unstrained crystal's, and the bare levels the strained film's.", "hse06_gap_eV": 6.62, "r2scan_rvv10_gap_without_spin_orbit_coupling_eV": 5.37, "spin_orbit_coupling_included": true, "bare_ionisation_energy_eV": 7.77, "bare_electron_affinity_eV": 1.15}, "fit": "3 cells of Y₂Si₂O₇(110) on 5 of MgV₂O₆(001), with [1-12] along [1-30], in 80.1 Å² and 267 atoms; the film is strained by +2.4% and −1.3% in the plane and −0.5% along its normal", "values": {"valence_offset_eV": 0.13, "conduction_offset_eV": 2.76, "work_of_separation_J_per_m2": 1.36, "shortest_distance_across_A": 1.82, "interface_dipole_eV": -0.12, "alignment": "between types I and II, as the two valence edges are nearly level"}, "standard_errors": {}, "definitions": {"valence_offset_eV": "The film's valence edge less the substrate's.", "conduction_offset_eV": "The film's conduction edge less the substrate's.", "work_of_separation_J_per_m2": "The energy to part the interface into two relaxed slabs, with the film still strained.", "shortest_distance_across_A": "The shortest distance between an atom of the substrate and one of the film.", "interface_dipole_eV": "How far joining raises the film's levels against the substrate's, from where a common vacuum level puts them."}, "search": ["the learned potential PET-MAD, with D3's dispersion, relaxed 32 placings, and has a work of separation of 1.38 J/m² for this one", "MgV₂O₆ ends, before relaxing and in one cell of its face, in O, V at 0.5 Å, O at 0.9 Å, O at 2.0 Å", "Y₂Si₂O₇ ends, before relaxing and in one cell of its face, in O₂, Y at 0.4 Å, Si at 0.9 Å, O at 1.6 Å"], "other_endings": [], "bonding": "shortest distance across 1.82 Å (O–V, the film's atom first); contacts within 1.17 times their covalent radii and 0.7 Å of both atoms' shortest: O–V 5.0 per nm² at 1.82–2.14 Å, Y–O 10.0 per nm² at 2.21–2.69 Å", "structure": {"cell_A": [[5.203, 4.621, 0.0], [-6.938, 9.242, 0.0], [0.0, 0.0, 53.76]], "symbols": "O V O O Mg O O V O O V O O Mg O O V O O V O O Mg O O V O O V O O Mg O O V O O V O O Mg O O V O O V O O Mg O O V O O V O O Mg O O V O O V O O Mg O O V O O V O O Mg O O V O O V O O Mg O O V O O V O O Mg O O V O O V O O Mg O O V O O V O O Mg O O V O O V O O Mg O O V O O V O O Mg O O V O O O Y Si O O O Si Y O O O O Y Si O O O Si Y O O O O Y Si O O O Si Y O O O O Y Si O O O Si Y O O O O Y Si O O O Si Y O O O O Y Si O O O Si Y O O O O Y Si O O O Si Y O O O O Y Si O O O Si Y O O O O Y Si O O O Si Y O O O O Y Si O O O Si Y O O O O Y Si O O O Si Y O O O O Y Si O O O Si Y O O", "substrate_atoms": 135, "positions_from_the_learned_potential_A": [[-1.73, 10.29, 7.33], [0.0, 10.53, 7.98], [-5.2, 7.46, 8.45], [0.0, 9.61, 9.38], [-5.21, 8.56, 10.14], [-1.73, 12.05, 10.84], [-1.73, 9.6, 11.88], [-1.73, 11.22, 12.29], [0.0, 11.47, 12.83], [-1.73, 12.91, 13.58], [-5.2, 8.55, 14.12], [-1.73, 10.18, 14.51], [-5.2, 7.72, 15.57], [-1.73, 11.2, 16.25], [0.0, 10.07, 16.92], [-1.73, 12.23, 17.98], [-1.73, 13.86, 18.38], [-1.73, 9.5, 18.91], [-0.0, 10.94, 19.66], [-1.72, 11.22, 20.2], [-1.73, 12.82, 20.67], [-1.69, 10.39, 21.65], [-3.42, 9.38, 22.19], [-4.66, 8.08, 22.96], [0.23, 10.33, 24.15], [-5.1, 7.34, 24.34], [-1.66, 12.39, 23.8], [0.0, 5.67, 7.33], [1.74, 5.91, 7.98], [1.74, 7.46, 8.45], [1.74, 4.99, 9.38], [1.73, 8.56, 10.14], [0.0, 7.42, 10.84], [0.0, 4.98, 11.88], [0.0, 6.6, 12.29], [1.73, 6.85, 12.83], [-0.0, 8.28, 13.58], [1.73, 8.55, 14.12], [-0.0, 5.56, 14.51], [1.73, 7.72, 15.57], [0.0, 6.58, 16.25], [1.73, 5.45, 16.92], [0.0, 7.61, 17.98], [0.0, 9.24, 18.38], [0.0, 4.88, 18.91], [1.73, 6.32, 19.66], [-0.01, 6.61, 20.18], [0.0, 8.21, 20.64], [-0.01, 5.79, 21.64], [-1.74, 4.67, 22.22], [2.21, 7.86, 22.94], [1.83, 5.7, 24.54], [1.68, 7.36, 24.43], [-0.01, 7.68, 24.03], [-3.47, 5.67, 7.33], [-1.73, 5.91, 7.98], [-1.73, 7.46, 8.45], [-1.73, 4.99, 9.38], [-1.74, 8.56, 10.14], [-3.47, 7.42, 10.84], [-3.47, 4.98, 11.88], [-3.47, 6.6, 12.29], [-1.73, 6.85, 12.83], [-3.47, 8.28, 13.58], [-1.73, 8.55, 14.12], [-3.47, 5.56, 14.51], [-1.73, 7.72, 15.57], [-3.47, 6.58, 16.25], [-1.73, 5.45, 16.92], [-3.47, 7.61, 17.98], [-3.47, 9.24, 18.38], [-3.47, 4.88, 18.91], [-1.73, 6.32, 19.66], [-3.48, 6.57, 20.19], [-3.47, 8.2, 20.52], [-3.51, 5.7, 21.6], [-0.08, 9.16, 22.45], [-2.03, 8.12, 22.9], [-2.08, 5.65, 23.93], [-1.76, 7.23, 24.28], [-3.24, 7.58, 25.28], [-5.2, 10.29, 7.33], [-3.47, 10.53, 7.98], [-3.46, 12.08, 8.45], [-3.47, 9.61, 9.38], [3.47, 3.94, 10.14], [1.74, 2.8, 10.84], [-5.2, 9.6, 11.88], [1.74, 1.97, 12.29], [-3.47, 11.47, 12.83], [1.73, 3.66, 13.58], [3.47, 3.93, 14.12], [-5.2, 10.18, 14.51], [3.47, 3.1, 15.57], [1.73, 1.96, 16.25], [-3.47, 10.07, 16.92], [1.73, 2.99, 17.98], [1.73, 4.62, 18.38], [-5.2, 9.5, 18.91], [-3.47, 10.94, 19.66], [1.73, 1.98, 20.19], [1.7, 3.58, 20.63], [-5.22, 10.37, 21.65], [0.07, 0.09, 22.4], [2.67, 3.41, 23.35], [-3.47, 10.14, 24.15], [-3.23, 11.8, 24.3], [-3.51, 12.04, 25.97], [3.47, 5.67, 7.33], [0.0, 1.29, 7.98], [0.0, 2.84, 8.45], [0.0, 0.37, 9.38], [-0.0, 3.94, 10.14], [-1.73, 2.8, 10.84], [3.47, 4.98, 11.88], [3.47, 6.6, 12.29], [0.0, 2.22, 12.83], [-1.73, 3.66, 13.58], [0.0, 3.93, 14.12], [3.47, 5.56, 14.51], [0.0, 3.1, 15.57], [3.47, 6.58, 16.25], [0.0, 0.83, 16.92], [-1.73, 2.99, 17.98], [-1.73, 4.62, 18.38], [3.47, 4.88, 18.91], [-0.0, 1.7, 19.66], [3.47, 6.53, 20.21], [-1.68, 3.53, 20.58], [3.45, 5.65, 21.64], [1.61, 4.72, 22.38], [-0.07, 3.88, 23.32], [-0.28, 1.34, 23.98], [-0.36, 2.86, 24.59], [-1.92, 3.36, 25.28], [-0.73, 2.57, 46.19], [-3.47, 5.43, 46.43], [0.51, 8.35, 45.85], [3.26, 6.38, 45.51], [2.13, 7.37, 44.78], [3.91, 5.5, 44.25], [-0.01, 9.0, 43.87], [-0.72, 5.11, 43.16], [1.65, 7.8, 42.64], [-0.16, 6.41, 42.37], [-1.53, 4.1, 42.15], [2.56, 6.44, 41.02], [0.54, 8.79, 40.97], [-0.61, 2.76, 40.6], [1.66, 5.43, 40.11], [0.42, 6.2, 39.39], [-3.14, 4.83, 38.95], [-0.91, 3.45, 38.5], [-2.15, 4.22, 37.79], [0.13, 6.89, 37.29], [4.17, 5.48, 36.92], [2.15, 7.82, 36.88], [1.06, 5.57, 35.66], [-0.96, 7.91, 35.61], [3.09, 6.5, 35.24], [-0.42, 9.17, 34.75], [-1.08, 5.32, 34.03], [0.57, 8.57, 33.59], [2.79, 7.2, 33.14], [1.55, 7.97, 32.43], [-0.8, 1.39, 31.93], [-3.11, 4.61, 31.56], [0.65, 6.95, 31.52], [-1.05, 9.36, 30.36], [3.29, 7.02, 30.19], [1.56, 5.57, 29.89], [-1.3, 3.68, 29.4], [-2.45, 4.49, 28.57], [-0.59, 7.9, 28.4], [1.06, 5.97, 27.74], [0.09, 7.13, 27.14], [-2.89, 5.27, 26.48], [1.03, 8.1, 26.24], [-0.82, 1.23, 26.71], [-1.88, 11.81, 46.19], [2.31, 5.43, 46.43], [1.09, 3.73, 45.85], [-3.1, 11.0, 45.51], [2.71, 2.75, 44.78], [-2.45, 10.13, 44.25], [0.57, 4.38, 43.87], [-0.15, 0.48, 43.16], [2.23, 3.18, 42.64], [0.42, 1.79, 42.37], [4.26, 4.1, 42.15], [-3.8, 11.07, 41.02], [1.12, 4.16, 40.97], [-1.77, 12.0, 40.6], [-4.7, 10.05, 40.11], [1.0, 1.58, 39.39], [2.65, 4.83, 38.95], [-2.07, 12.69, 38.5], [3.63, 4.22, 37.79], [0.7, 2.27, 37.29], [-2.19, 10.1, 36.92], [2.73, 3.2, 36.88], [-5.3, 10.19, 35.66], [-0.38, 3.29, 35.61], [-3.27, 11.12, 35.24], [0.16, 4.55, 34.75], [-0.5, 0.7, 34.03], [1.14, 3.95, 33.59], [-3.57, 11.82, 33.14], [2.13, 3.35, 32.43], [-1.95, 10.64, 31.93], [2.67, 4.61, 31.56], [1.23, 2.33, 31.52], [-0.47, 4.67, 30.41], [-3.06, 11.6, 30.27], [-4.78, 10.18, 29.88], [-2.54, 12.87, 29.41], [3.07, 4.27, 28.72], [-0.07, 3.14, 28.44], [-5.25, 10.59, 27.73], [0.36, 2.13, 27.24], [2.58, 4.76, 26.57], [0.78, 3.16, 25.98], [-1.56, 10.28, 26.57], [-1.3, 7.19, 46.19], [-4.05, 10.05, 46.43], [-5.27, 8.35, 45.85], [-2.53, 6.38, 45.51], [-3.65, 7.37, 44.78], [-1.88, 5.5, 44.25], [-5.79, 9.0, 43.87], [-1.3, 9.73, 43.16], [-4.13, 7.8, 42.64], [-0.74, 11.03, 42.37], [-2.1, 8.72, 42.15], [-3.22, 6.44, 41.02], [-5.24, 8.79, 40.97], [-1.19, 7.38, 40.6], [1.08, 10.05, 40.11], [-0.16, 10.82, 39.39], [-3.71, 9.45, 38.95], [-1.49, 8.07, 38.5], [-2.73, 8.84, 37.79], [-0.45, 11.51, 37.29], [-1.61, 5.48, 36.92], [-3.63, 7.82, 36.88], [0.48, 10.19, 35.66], [-1.54, 12.53, 35.61], [-2.7, 6.5, 35.24], [-6.2, 9.17, 34.75], [-1.66, 9.94, 34.03], [-5.22, 8.57, 33.59], [-2.99, 7.2, 33.14], [-4.23, 7.97, 32.43], [-1.38, 6.01, 31.93], [-3.69, 9.23, 31.56], [-5.13, 6.95, 31.52], [0.06, 0.07, 30.32], [-2.39, 7.01, 30.18], [-4.18, 5.6, 29.85], [-1.86, 8.32, 29.38], [-3.14, 8.99, 28.64], [-1.41, 12.29, 28.38], [-4.48, 6.25, 27.74], [-0.7, 11.47, 27.17], [-3.58, 9.6, 26.49], [-5.5, 8.01, 26.06], [-1.07, 6.52, 26.21]], "relaxed_positions_A": [[-1.73, 10.29, 7.33], [0.0, 10.53, 7.98], [-5.2, 7.46, 8.45], [0.0, 9.61, 9.38], [-5.21, 8.56, 10.14], [-1.73, 12.05, 10.84], [-1.73, 9.6, 11.88], [-1.73, 11.22, 12.29], [0.0, 11.47, 12.83], [-1.73, 12.91, 13.58], [-5.2, 8.55, 14.12], [-1.73, 10.18, 14.51], [-5.2, 7.72, 15.57], [-1.73, 11.2, 16.25], [0.0, 10.07, 16.92], [-1.73, 12.23, 17.98], [-1.73, 13.86, 18.38], [-1.73, 9.5, 18.91], [0.0, 10.94, 19.66], [-1.72, 11.22, 20.2], [-1.73, 12.82, 20.67], [-1.7, 10.38, 21.65], [-3.42, 9.35, 22.21], [-4.64, 8.03, 22.95], [0.23, 10.3, 24.15], [-5.11, 7.31, 24.34], [-1.67, 12.37, 23.78], [0.0, 5.67, 7.33], [1.74, 5.91, 7.98], [1.74, 7.46, 8.45], [1.74, 4.99, 9.38], [1.73, 8.56, 10.14], [0.0, 7.42, 10.84], [0.0, 4.98, 11.88], [0.0, 6.6, 12.29], [1.73, 6.85, 12.83], [0.0, 8.28, 13.58], [1.73, 8.55, 14.12], [0.0, 5.56, 14.51], [1.73, 7.72, 15.57], [0.0, 6.58, 16.25], [1.73, 5.45, 16.92], [0.0, 7.61, 17.98], [0.0, 9.24, 18.38], [0.0, 4.88, 18.91], [1.73, 6.32, 19.66], [-0.01, 6.61, 20.18], [0.0, 8.21, 20.63], [-0.01, 5.78, 21.64], [-1.74, 4.67, 22.23], [2.18, 7.87, 22.92], [1.86, 5.69, 24.5], [1.68, 7.36, 24.41], [-0.01, 7.62, 24.04], [-3.47, 5.67, 7.33], [-1.73, 5.91, 7.98], [-1.73, 7.46, 8.45], [-1.73, 4.99, 9.38], [-1.74, 8.56, 10.14], [-3.47, 7.42, 10.84], [-3.47, 4.98, 11.88], [-3.47, 6.6, 12.29], [-1.73, 6.85, 12.83], [-3.47, 8.28, 13.58], [-1.73, 8.55, 14.12], [-3.47, 5.56, 14.51], [-1.73, 7.72, 15.57], [-3.47, 6.58, 16.25], [-1.73, 5.45, 16.92], [-3.47, 7.61, 17.98], [-3.47, 9.24, 18.38], [-3.47, 4.88, 18.91], [-1.73, 6.32, 19.66], [-3.48, 6.58, 20.19], [-3.46, 8.22, 20.52], [-3.5, 5.71, 21.6], [-0.1, 9.12, 22.47], [-2.01, 8.11, 22.9], [-2.1, 5.64, 23.95], [-1.78, 7.21, 24.3], [-3.26, 7.56, 25.28], [-5.2, 10.29, 7.33], [-3.47, 10.53, 7.98], [-3.46, 12.08, 8.45], [-3.47, 9.61, 9.38], [3.47, 3.94, 10.14], [1.74, 2.8, 10.84], [-5.2, 9.6, 11.88], [1.74, 1.97, 12.29], [-3.47, 11.47, 12.83], [1.73, 3.66, 13.58], [3.47, 3.93, 14.12], [-5.2, 10.18, 14.51], [3.47, 3.1, 15.57], [1.73, 1.96, 16.25], [-3.47, 10.07, 16.92], [1.73, 2.99, 17.98], [1.73, 4.62, 18.38], [-5.2, 9.5, 18.91], [-3.47, 10.94, 19.66], [1.73, 1.98, 20.2], [1.7, 3.58, 20.64], [-5.21, 10.36, 21.65], [0.06, 0.09, 22.4], [2.67, 3.38, 23.33], [-3.48, 10.12, 24.15], [-3.23, 11.79, 24.3], [-3.51, 12.06, 25.95], [3.47, 5.67, 7.33], [0.0, 1.29, 7.98], [0.0, 2.84, 8.45], [0.0, 0.37, 9.38], [-0.0, 3.94, 10.14], [-1.73, 2.8, 10.84], [3.47, 4.98, 11.88], [3.47, 6.6, 12.29], [0.0, 2.22, 12.83], [-1.73, 3.66, 13.58], [0.0, 3.93, 14.12], [3.47, 5.56, 14.51], [0.0, 3.1, 15.57], [3.47, 6.58, 16.25], [0.0, 0.83, 16.92], [-1.73, 2.99, 17.98], [-1.73, 4.62, 18.38], [3.47, 4.88, 18.91], [0.0, 1.7, 19.66], [3.47, 6.54, 20.21], [-1.69, 3.54, 20.58], [3.45, 5.66, 21.65], [1.61, 4.74, 22.41], [-0.08, 3.86, 23.3], [-0.23, 1.32, 23.98], [-0.35, 2.84, 24.59], [-1.92, 3.34, 25.26], [-0.73, 2.57, 46.18], [-3.48, 5.43, 46.42], [0.5, 8.35, 45.85], [3.25, 6.38, 45.5], [2.12, 7.37, 44.77], [3.9, 5.51, 44.24], [-0.02, 9.0, 43.86], [-0.73, 5.11, 43.15], [1.64, 7.8, 42.63], [-0.17, 6.41, 42.37], [-1.53, 4.1, 42.15], [2.55, 6.45, 41.01], [0.54, 8.79, 40.97], [-0.62, 2.76, 40.6], [1.66, 5.43, 40.1], [0.41, 6.2, 39.39], [-3.14, 4.83, 38.94], [-0.92, 3.46, 38.5], [-2.16, 4.23, 37.78], [0.12, 6.89, 37.28], [4.16, 5.49, 36.92], [2.15, 7.83, 36.87], [1.05, 5.57, 35.65], [-0.97, 7.91, 35.61], [3.08, 6.51, 35.24], [-0.42, 9.18, 34.74], [-1.09, 5.32, 34.03], [0.56, 8.57, 33.58], [2.78, 7.2, 33.14], [1.54, 7.97, 32.42], [-0.81, 1.4, 31.93], [-3.12, 4.61, 31.56], [0.64, 6.95, 31.51], [-1.05, 9.36, 30.36], [3.29, 7.02, 30.17], [1.55, 5.57, 29.89], [-1.29, 3.68, 29.4], [-2.44, 4.48, 28.55], [-0.57, 7.93, 28.39], [1.04, 5.96, 27.73], [0.08, 7.13, 27.13], [-2.9, 5.25, 26.49], [1.04, 8.08, 26.22], [-0.83, 1.26, 26.69], [-1.89, 11.81, 46.18], [2.31, 5.43, 46.42], [1.08, 3.73, 45.85], [-3.11, 11.0, 45.5], [2.7, 2.75, 44.77], [-2.46, 10.13, 44.24], [0.56, 4.38, 43.86], [-0.15, 0.49, 43.15], [2.22, 3.18, 42.63], [0.41, 1.79, 42.37], [4.25, 4.1, 42.15], [-3.8, 11.07, 41.01], [1.11, 4.17, 40.97], [-1.78, 12.0, 40.6], [-4.7, 10.05, 40.1], [0.99, 1.58, 39.39], [2.64, 4.83, 38.94], [-2.07, 12.7, 38.5], [3.62, 4.23, 37.78], [0.7, 2.27, 37.28], [-2.2, 10.11, 36.92], [2.72, 3.2, 36.87], [-5.31, 10.19, 35.65], [-0.39, 3.29, 35.61], [-3.28, 11.13, 35.24], [0.15, 4.55, 34.74], [-0.51, 0.7, 34.03], [1.14, 3.95, 33.58], [-3.57, 11.82, 33.14], [2.12, 3.35, 32.42], [-1.96, 10.64, 31.93], [2.66, 4.61, 31.56], [1.22, 2.33, 31.51], [-0.48, 4.68, 30.4], [-3.07, 11.6, 30.26], [-4.79, 10.19, 29.88], [-2.54, 12.87, 29.4], [3.08, 4.28, 28.7], [-0.05, 3.14, 28.46], [-5.24, 10.59, 27.71], [0.36, 2.14, 27.25], [2.58, 4.77, 26.58], [0.78, 3.17, 25.99], [-1.57, 10.28, 26.54], [-1.31, 7.19, 46.18], [-4.05, 10.05, 46.42], [-5.28, 8.35, 45.85], [-2.53, 6.38, 45.5], [-3.66, 7.37, 44.77], [-1.88, 5.51, 44.24], [-5.8, 9.0, 43.86], [-1.31, 9.73, 43.15], [-4.14, 7.8, 42.63], [-0.75, 11.04, 42.37], [-2.11, 8.72, 42.15], [-3.23, 6.45, 41.01], [-5.25, 8.79, 40.97], [-1.2, 7.38, 40.6], [1.08, 10.05, 40.1], [-0.17, 10.82, 39.39], [-3.72, 9.45, 38.94], [-1.49, 8.08, 38.5], [-2.74, 8.85, 37.78], [-0.46, 11.52, 37.28], [-1.62, 5.49, 36.92], [-3.64, 7.83, 36.87], [0.47, 10.19, 35.65], [-1.54, 12.53, 35.61], [-2.7, 6.51, 35.24], [-6.21, 9.18, 34.74], [-1.67, 9.95, 34.03], [-5.22, 8.57, 33.58], [-3.0, 7.2, 33.14], [-4.24, 7.97, 32.42], [-1.38, 6.02, 31.93], [-3.7, 9.23, 31.56], [-5.14, 6.95, 31.51], [0.06, 0.08, 30.3], [-2.39, 7.0, 30.16], [-4.19, 5.6, 29.86], [-1.85, 8.33, 29.38], [-3.14, 8.99, 28.63], [-1.41, 12.29, 28.37], [-4.49, 6.24, 27.73], [-0.71, 11.46, 27.16], [-3.59, 9.59, 26.49], [-5.52, 8.0, 26.04], [-1.1, 6.53, 26.21]], "largest_force_eV_per_A": 0.052}, "notes_on_the_results": {"known_limit": "The crystals have begun to react or mix, which the values include, where atoms have lost at least half of their shortest bonds to their own crystal and are bonded to the other: 1 O of MgV₂O₆ (from V to Y). Our DFT code often warns that a k-mesh, which is shifted off Γ, lacks the crystal's symmetry. For 107 bulk crystals with that warning, the HSE06 gaps were within 0.1 eV of VASP's. Its effect on the slabs is untested.", "warnings": ["The joined cell has rearranged, moving an atom of O in MgV₂O₆ by 1.9 Å, and another search could end elsewhere."]}, "run_times": ["structure search with the learned potential PET-MAD and D3 (267 atoms): 1,036 s on 16 vCPUs (AMD EPYC).", "r²SCAN+rVV10 potentials and edges of a bulk crystal in our DFT code, 2 runs (9 to 11 atoms): 6 s each on 16 vCPUs (AMD EPYC).", "HSE06 band edges of a bulk crystal in our DFT code, 2 runs (9 to 11 atoms): 8 to 11 s each on 16 vCPUs (AMD EPYC, Intel Xeon).", "r²SCAN+rVV10 relaxation of a slab in our DFT code, 3 runs (132 to 267 atoms): 63 to 1,132 s each on 16 vCPUs (AMD EPYC, Intel Xeon).", "r²SCAN+rVV10 single point of a slab in our DFT code, 3 runs (132 to 267 atoms): 102 to 234 s each on 16 vCPUs (AMD EPYC, Intel Xeon)."]}